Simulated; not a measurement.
{"title": "Ordered monolayers of R–SH (R = 1H,1H,2H,2H-perfluorodecyl) on bare anatase TiO₂(101)", "method": "Plane-wave PAW DFT in VASP 6.6.1, at 0 K with no vibrations. rev-vdW-DF2 relaxed the structures, and r²SCAN+rVV10, optB88-vdW and BEEF-vdW are single points on those. The three vdW-DFs use VASP's recommended PAW datasets at 500 eV, and r²SCAN+rVV10 harder ones at 600 eV. The single points have real-space projectors, a dipole correction and on a metal a finer mesh of k-points than the relaxations. Smearing is Gaussian, of 0.15 eV on a metal and otherwise 0.03, and energies are extrapolated to none. At each density, rigid molecules with extended chains were packed from random starts, the learned potential PET-MAD-S with D3 relaxed and varied the best of those, and DFT relaxed the lowest few. The free molecule is the lowest of up to four conformers, with its chain extended. A second search on the potential began from the lowest arrangements of the heads and their protons that it had found with ethyl tails.", "known_errors": "This kind of calculation missed our marks against measured monolayers, each of which was compared at its measured density, or else at the one with the lowest energy per molecule. For 33 layers the change of work function was off by 0.5 to 0.6 eV (69 to 87%, by the functional), mostly too negative, which is about as poor as guessing one value. Only 8 of those were measured from a clean face, and there rev-vdW-DF2 was off by 0.4 eV (56%). The tilts of 22 were off by 23° (109%), mostly too large. The thicknesses of 13 were off by 18%, and the densities of 18 by 19%, both mostly too small. The energies are unchecked. A second, harder search of 55 random layers found a packing over 0.1 eV lower for 3 of them, by up to 0.3 eV (16%). It moved their changes of work function, which depend strongly on the packing, by about 0.14 eV (12%) on average, and by up to 1.6 eV. Finer k-points moved 16 layers' energies by at most 0.02 eV (0.3% on average). The layer is a perfect crystal with at most three molecules in its cell, on a flat face. So small a cell can space the heads unevenly, which overstates a layer's crowding. A real layer has disordered chains, domains and pinholes, and may rebuild the face, as thiolates do on Cu, Ag and Au by binding adatoms. The search started from the stated form of the head, with acidic protons free to move, so another form may be lower. No barrier to forming the layer, or to its falling apart, was calculated. The energies leave out the entropy that a gas loses on binding, and any solvent, so they don't by themselves say which density forms. ", "face": {"name": "bare anatase TiO₂(101)", "made": "The slab was cut from the bulk crystal, with 4 corrugated layers, of which the lowest is held. Its back is bare and relaxed. It keeps the lattice constants of r²SCAN+rVV10, and was relaxed again in each layer's own cell."}, "molecule": {"formula": "C₁₀H₅F₁₇S", "smiles": "SCCC(F)(F)C(F)(F)C(F)(F)C(F)(F)C(F)(F)C(F)(F)C(F)(F)C(F)(F)F", "R": "1H,1H,2H,2H-perfluorodecyl"}, "equation": "R–SH → RS* + H*", "notation": "* marks what is on the face, and a negative energy is downhill from the clean face and the gas. The H* is on one of the face's anions. A tilt is from the face's normal, and the thickness runs from the clean face's highest atom to each molecule's highest, both other than H, and is averaged over the cell's molecules. The change of work function is that of the vacuum level over the face, against that under the slab. It leaves out band bending.", "layers": [{"molecules_per_nm²": 3.45, "area_per_molecule_Å²": 29.0, "molecules_in_the_cell": 2, "k_points": "2×3", "energy_of_the_equation_per_molecule_eV": {"rev-vdW-DF2": -1.41, "r²SCAN+rVV10": -1.67, "optB88-vdW": -1.96, "BEEF-vdW": -1.36}, "energy_per_area_in_rev-vdW-DF2_eV_per_nm²": -4.9, "change_of_work_function_eV": {"rev-vdW-DF2": 0.25, "r²SCAN+rVV10": 0.29, "optB88-vdW": 0.25, "BEEF-vdW": 0.31}, "tilt_of_each_tail_degrees": [27, 30], "thickness_Å": 13.8, "gauche_bonds_within_the_cell's_tails": 0, "each_molecule's_bonds_to_the_face_Å": ["S–Ti 2.77", "S–Ti 2.43"], "packings_relaxed_with_the_potential": 435, "DFT's_other_packings_above_it_eV_per_molecule": [0.03, 0.07, 0.12], "notes_on_the_results": {"doubts": ["Protons moved as it relaxed. In each cell the molecules have given 1 to the face, where by the equation they give 2. The values are of the relaxed structure."]}}, {"molecules_per_nm²": 2.58, "area_per_molecule_Å²": 38.7, "molecules_in_the_cell": 1, "k_points": "3×3", "energy_of_the_equation_per_molecule_eV": {"rev-vdW-DF2": -1.51, "r²SCAN+rVV10": -1.72, "optB88-vdW": -2.07, "BEEF-vdW": -1.44}, "energy_per_area_in_rev-vdW-DF2_eV_per_nm²": -3.9, "change_of_work_function_eV": {"rev-vdW-DF2": -0.63, "r²SCAN+rVV10": -0.64, "optB88-vdW": -0.64, "BEEF-vdW": -0.63}, "tilt_of_each_tail_degrees": [50], "thickness_Å": 10.9, "gauche_bonds_within_the_cell's_tails": 0, "each_molecule's_bonds_to_the_face_Å": ["S–Ti 2.69"], "packings_relaxed_with_the_potential": 201, "DFT's_other_packings_above_it_eV_per_molecule": [0.05, 0.22], "doubts": ["Some of these results are doubtful; see the notes after them."], "notes_on_the_results": {"doubts": ["Protons moved as it relaxed. In each cell the molecules have given none to the face, where by the equation they give 1. The values are of the relaxed structure."]}}, {"molecules_per_nm²": 2.07, "area_per_molecule_Å²": 48.4, "molecules_in_the_cell": 2, "k_points": "2×2", "energy_of_the_equation_per_molecule_eV": {"rev-vdW-DF2": -1.47, "r²SCAN+rVV10": -1.69, "optB88-vdW": -1.99, "BEEF-vdW": -1.4}, "energy_per_area_in_rev-vdW-DF2_eV_per_nm²": -3.0, "change_of_work_function_eV": {"rev-vdW-DF2": -0.26, "r²SCAN+rVV10": -0.26, "optB88-vdW": -0.26, "BEEF-vdW": -0.24}, "tilt_of_each_tail_degrees": [59, 62], "thickness_Å": 9.4, "gauche_bonds_within_the_cell's_tails": 0, "each_molecule's_bonds_to_the_face_Å": ["S–Ti 2.77", "S–Ti 2.72"], "packings_relaxed_with_the_potential": 436, "DFT's_other_packings_above_it_eV_per_molecule": [0.07, 0.26], "doubts": ["Some of these results are doubtful; see the notes after them."], "notes_on_the_results": {"doubts": ["Protons moved as it relaxed. In each cell the molecules have given none to the face, where by the equation they give 2. The values are of the relaxed structure."]}}], "between_the_densities": {"molecules_per_nm²_with_the_lowest_energy_per_molecule": {"rev-vdW-DF2": 2.58, "r²SCAN+rVV10": 2.58, "optB88-vdW": 2.58, "BEEF-vdW": 2.58}, "one_density_is_within_0.05_eV_of_the_lowest_in_every_method": true, "energy_of_each_added_molecule_eV": {"from 2.07 to 2.58 per nm²": {"rev-vdW-DF2": -1.7, "r²SCAN+rVV10": -1.8, "optB88-vdW": -2.4, "BEEF-vdW": -1.6}, "from 2.58 to 3.45 per nm²": {"rev-vdW-DF2": -1.1, "r²SCAN+rVV10": -1.5, "optB88-vdW": -1.6, "BEEF-vdW": -1.1}}, "note": "An added molecule's energy is a small difference between two layers, which magnifies their errors several times."}, "structure_of_one_layer": {"molecules_per_nm²": 3.45, "cell_Å": [[-9.438, 5.124, 0.0], [-1.888, -5.124, 0.0], [0.0, 0.0, 48.0]], "atoms_Å": ["O -1.89 -3.60 1.00 held", "Ti -1.89 -2.00 1.88 held", "O -9.44 3.63 1.66 held", "O -1.89 -0.04 2.40 held", "Ti -1.89 -4.78 2.41 held", "O -1.89 -2.95 3.38 held", "O -9.44 5.03 4.48", "Ti -1.89 -3.48 5.32", "O -9.44 2.07 5.40", "O -1.89 -1.56 5.98", "Ti -9.44 3.93 6.07", "O -1.88 -4.50 6.89", "O -9.43 3.53 8.05", "Ti -1.89 -4.92 8.81", "O -9.44 0.60 8.95", "O -1.89 -3.03 9.52", "Ti -9.44 2.45 9.68", "O -9.43 4.30 10.43", "O -9.48 2.10 11.63", "Ti -9.45 3.92 12.32", "O -1.88 -0.88 12.47", "O -1.91 -4.49 13.16", "Ti -9.41 0.97 13.28", "O -9.32 2.86 14.01", "O -3.78 1.53 1.00 held", "Ti -5.66 -2.00 1.88 held", "O -3.78 -1.50 1.66 held", "O -5.66 -0.04 2.40 held", "Ti -3.78 0.34 2.41 held", "O -5.66 -2.95 3.38 held", "O -3.78 -0.09 4.47", "Ti -3.78 1.66 5.34", "O -3.77 -3.05 5.39", "O -5.66 -1.56 5.98", "Ti -3.77 -1.17 6.03", "O -3.78 0.62 6.88", "O -3.77 -1.58 8.01", "Ti -3.77 0.22 8.86", "O -1.88 0.60 8.91", "O -5.66 -3.03 9.50", "Ti -3.77 -2.63 9.56", "O -3.77 -0.85 10.41", "O -3.80 -3.08 11.51", "Ti -3.78 -1.25 12.46", "O -5.65 -0.84 12.47", "O -3.75 0.59 13.26", "Ti -1.89 1.11 13.03", "O -3.78 -2.41 13.91", "O -7.55 1.53 1.00 held", "Ti -7.55 3.12 1.88 held", "O -7.55 -1.50 1.66 held", "O -9.44 -0.04 2.40 held", "Ti -7.55 0.34 2.41 held", "O -7.55 2.17 3.38 held", "O -7.55 -0.09 4.48", "Ti -7.55 1.65 5.34", "O -5.66 2.07 5.39", "O -7.55 3.56 5.98", "Ti -7.55 -1.18 6.06", "O -7.56 0.62 6.89", "O -7.57 -1.59 8.04", "Ti -7.55 0.20 8.86", "O -5.67 0.60 8.92", "O -7.55 2.08 9.57", "Ti -5.67 2.48 9.62", "O -7.54 -0.86 10.43", "O -5.63 2.03 11.58", "Ti -7.52 -1.26 12.44", "O -9.42 -0.80 12.44", "O -7.53 0.61 13.25", "Ti -5.64 1.10 13.18", "O -5.66 2.77 13.95", "S -5.59 0.04 15.74", "C -6.17 1.44 16.74", "C -6.64 0.97 18.12", "C -7.21 2.11 18.93", "F -8.31 2.65 18.28", "F -6.30 3.14 19.07", "C -7.67 1.66 20.36", "F -6.60 1.04 20.95", "F -8.67 0.75 20.18", "C -8.19 2.78 21.32", "F -7.14 3.59 21.65", "F -9.12 3.52 20.65", "C -8.82 2.26 22.67", "F -7.93 1.41 23.25", "F -9.97 1.58 22.40", "C -9.16 3.41 23.68", "F -7.99 3.97 24.12", "F -9.89 4.36 23.03", "C -9.98 2.94 24.94", "F -11.28 2.76 24.57", "F -9.49 1.74 25.38", "C -9.93 3.96 26.12", "F -10.12 5.22 25.63", "F -8.71 3.90 26.72", "C -11.00 3.73 27.23", "F -11.01 2.44 27.63", "F -10.71 4.52 28.29", "F -12.24 4.06 26.79", "H -6.97 1.96 16.20", "H -5.30 2.11 16.82", "H -5.80 0.52 18.68", "H -7.43 0.21 18.02", "S -9.59 0.13 15.56", "C -11.17 0.91 16.09", "C -11.27 0.94 17.61", "C -12.54 1.64 18.08", "F -13.66 1.06 17.51", "F -12.55 2.97 17.71", "C -12.67 1.57 19.63", "F -11.49 2.03 20.14", "F -12.82 0.25 19.96", "C -13.83 2.37 20.32", "F -13.53 3.70 20.29", "F -14.99 2.18 19.63", "C -14.04 1.91 21.81", "F -12.82 1.67 22.37", "F -14.75 0.74 21.77", "C -14.80 2.92 22.73", "F -13.93 3.89 23.12", "F -15.81 3.49 22.01", "C -15.41 2.23 24.01", "F -16.52 1.54 23.64", "F -14.48 1.36 24.51", "C -15.80 3.23 25.14", "F -16.56 4.23 24.60", "F -14.68 3.77 25.68", "C -16.61 2.59 26.32", "F -15.91 1.57 26.87", "F -16.82 3.54 27.26", "F -17.81 2.12 25.91", "H -12.00 0.32 15.67", "H -11.22 1.93 15.67", "H -10.42 1.48 18.04", "H -11.27 -0.08 18.03", "H -4.89 4.52 15.64", "H -8.77 3.28 14.72"]}, "run_times": ["rev-vdW-DF2 relaxation of a molecule in VASP, with the learned potential PET-MAD-S choosing the steps, 2 runs (33 atoms): 560 to 885 s each on 32 vCPUs (AMD EPYC).", "single points of a molecule in VASP, in rev-vdW-DF2, optB88-vdW, BEEF-vdW (33 atoms): 979 s on 32 vCPUs (AMD EPYC).", "single points of a molecule in VASP, in r²SCAN+rVV10 (33 atoms): 434 s on 32 vCPUs (AMD EPYC).", "search over packings with the learned potential PET-MAD-S and D3, 12 runs (90 to 186 atoms): 786 to 2,517 s each on 32 vCPUs (AMD EPYC, Intel Xeon).", "rev-vdW-DF2 relaxation in VASP, with the learned potential PET-MAD-S choosing the steps, 15 runs (72 to 186 atoms): 538 to 4,331 s each on 32 vCPUs (AMD EPYC, Intel Xeon).", "single points in VASP, in rev-vdW-DF2, optB88-vdW, BEEF-vdW, 5 runs (72 to 186 atoms): 424 to 2,533 s each on 32 vCPUs (AMD EPYC, Intel Xeon).", "single points in VASP, in r²SCAN+rVV10, 6 runs (48 to 186 atoms): 847 to 6,288 s each on 32 vCPUs (AMD EPYC).", "single points in VASP, in rev-vdW-DF2, with spin, 3 runs (81 to 186 atoms): 1,065 to 2,137 s each on 32 vCPUs (AMD EPYC).", "search over packings with the learned potential PET-MAD-S and D3, 6 runs (57 to 81 atoms): 219 to 706 s each on 16 vCPUs (AMD EPYC, Intel Xeon).", "rev-vdW-DF2 relaxation in VASP, with the learned potential PET-MAD-S choosing the steps, 2 runs (48 atoms): 851 to 5,595 s each on 16 vCPUs (AMD EPYC).", "single points in VASP, in rev-vdW-DF2, optB88-vdW, BEEF-vdW (48 atoms): 981 s on 16 vCPUs (AMD EPYC)."]}